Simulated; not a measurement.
{"material": "P6₃/mmc WB₂(0001) on Fd-3m Si(111)", "family": "metals on semiconductors and insulators", "design": {"substrate": "Si", "film": "WB2", "fit": 1}, "method": "One abrupt interface between two stoichiometric slabs in vacuum, at 0 K, with the film strained to the substrate. Indices are on the axes of each space group's standard setting. Each crystal was relaxed beforehand in r²SCAN+rVV10 in VASP. The learned potential PET-MAD ranked its faces and endings, and with D3 chose the arrangement, and but for magnetic metals and some other magnets set the film's thinning and inner displacements and each slab's far face, which DFT holds as they are. r²SCAN+rVV10 in our DFT code (PAW, 480 eV, dipole correction) relaxed up to 6 Å on each side of the interface, and the same atoms of each slab alone, for up to three pairs of endings. The values are those of the pair with the highest work of separation less the cost of its two cuts, which is the potential's less what the bare slabs gain in DFT. Band edges are those of the unstrained bulk crystals in HSE06, plus any spin–orbit shift from r²SCAN in VASP, lined up by the atoms' potentials in each slab's middle, and followed to the interface along any field there.", "check_against_measurements": {"summary": "The barriers were compared with published measurements on 249 pairs, whatever face was measured and with a pair's two barriers related by its measured gap, and were 0.45 eV off for electrons and 0.53 for holes (root mean square), with the largest misses on wide gaps. Their differences between two substrates under one metal beat predicting none, though for electrons only narrowly without the gaps of over 5 eV, but those between two metals on one substrate didn't: they were 0.44 eV off against 0.38, though 70% of those measured at 0.2 eV or more had the right sign. The works were compared with those of 62 pairs, mostly from liquid drops on ceramics or glass and then raised by 28% (the median by which the solid metals' calculated surface energies exceed their liquids' measured surface tensions), and were 0.76 J/m² too high on average, most of all on nitrides, SiC and diamond, and their differences were worse than predicting none (1.04 against 0.54 J/m²). The dipole is unchecked. Where two metals' barriers were calculated to differ by 0.65 eV or more, the measured difference was typically a third of that, so a ranking of metals is the calculation's, and may not hold in real contacts. The 25 electron barriers that were calculated at 0.6 eV or less, with 1.5 eV or more for holes, were 0.5 eV too low on average. About a fifth of the library was added after this comparison: most of its magnets, ordered alloys and semimetals, every crystal of over 24 atoms, and those with Pr, Nd or a noble gas. Eleven electron barriers with those metals, seven of them Cr's, were then 0.77 eV off, or 0.43 without Cr on BN, which was 2.2 eV too low. Three more were stopped unfinished.", "properties": {"electron barrier": {"bar": "missed, with an error in a change of substrate of 0.63 eV, against a bar of 0.40 and 1.31 for predicting no change", "least_change_taken_as_resolved": "0.65 eV"}, "hole barrier": {"bar": "missed, with an error in a change of substrate of 0.80 eV, against a bar of 0.40 and 1.71 for predicting no change", "least_change_taken_as_resolved": "0.8 eV"}}, "failed": {"a barrier's change between two metals on one substrate": "an error of 0.44 eV, against a bar of 0.40 and 0.38 for predicting no change", "work of separation": "an error in a change of 1.04 J/m², against a bar of 0.45 and 0.54 for predicting no change"}}, "warnings": ["Nothing tests how far the two crystals would react in time, or whether this interface could be grown. Other faces, endings or oxygen contents can give very different values."], "caution": "Some of these results are doubtful; see the notes after them.", "substrate": {"formula": "Si", "space_group": "Fd-3m", "lattice_lengths_A": [5.431, 5.431, 5.431], "face": "(111)", "cells_in_the_ending": 1, "outer_planes_before_relaxing": "Si, Si at 0.8 Å", "hse06_gap_eV": 1.12, "r2scan_rvv10_gap_without_spin_orbit_coupling_eV": 0.72, "spin_orbit_coupling_included": false}, "film": {"formula": "WB2", "space_group": "P6_3/mmc", "lattice_lengths_A": [3.006, 3.006, 13.93], "face": "(0001)", "cells_in_the_ending": 1, "outer_planes_before_relaxing": "W, B at 1.6 Å, B at 2.2 Å", "on_the_relaxed_bare_face": "each element's outermost atom lies at a depth of 0.0 Å for W and 1.5 Å for B", "note": "The lattice lengths are the unstrained crystal's, and the bare levels the strained film's.", "bare_work_function_eV": 4.97}, "fit": "7 cells of WB₂(0001) on 4 of Si(111), with [1-540] along [10-1], in 51.1 Å² and 152 atoms; the film is strained by −3.4% and −3.4% in the plane and +2.1% along its normal", "values": {"electron_barrier_eV": 0.23, "hole_barrier_eV": 0.88, "shortest_distance_across_A": 2.47}, "standard_errors": {}, "definitions": {"electron_barrier_eV": "The substrate's conduction edge less the Fermi level.", "hole_barrier_eV": "The Fermi level less the substrate's valence edge.", "shortest_distance_across_A": "The shortest distance between an atom of the substrate and one of the film."}, "search": ["the learned potential PET-MAD, with D3's dispersion, relaxed 32 placings of 2 pairs of endings, and has a work of separation of 4.15 J/m² for this one", "Si ends, before relaxing and in one cell of its face, in Si, Si at 0.8 Å", "WB₂ ends, before relaxing and in one cell of its face, in W, B at 1.6 Å, B at 2.2 Å", "the far face of Si, away from the interface, is capped with hydrogen, which the count of atoms includes"], "bonding": "shortest distance across 2.47 Å (W–Si, the film's atom first); contacts within 1.17 times their covalent radii and 0.7 Å of both atoms' shortest: W–Si 37.2 per nm² at 2.47–3.06 Å", "structure": {"cell_A": [[7.681, 0.0, 0.0], [-3.84, 6.652, 0.0], [0.0, 0.0, 51.84]], "symbols": "Si Si Si Si Si Si Si Si Si Si Si Si Si Si Si Si H Si Si Si Si Si Si Si Si Si Si Si Si Si Si Si Si H Si Si Si Si Si Si Si Si Si Si Si Si Si Si Si Si H Si Si Si Si Si Si Si Si Si Si Si Si Si Si Si Si H B B W B B W B B W B B W B B W B B W B B W B B W B B W B B W B B W B B W B B W B B W B B W B B W B B W B B W B B W B B W B B W B B W B B W B B W B B W B B W B B W B B W", "substrate_atoms": 68, "positions_from_the_learned_potential_A": [[0.01, 0.0, 8.17], [1.93, 1.11, 8.93], [1.93, 1.11, 11.28], [0.01, 2.22, 12.06], [-0.0, 2.22, 14.4], [0.0, 0.0, 15.19], [0.0, 0.0, 17.54], [1.92, 1.11, 18.32], [1.92, 1.11, 20.67], [0.0, 2.22, 21.46], [0.0, 2.22, 23.81], [0.0, 0.0, 24.59], [3.83, 6.65, 26.97], [1.92, 1.03, 27.81], [1.99, 0.89, 30.23], [0.38, 2.51, 30.65], [0.01, 0.01, 6.68], [-1.91, 3.33, 8.17], [0.01, 4.44, 8.93], [0.01, 4.44, 11.28], [-1.91, 5.55, 12.06], [-1.92, 5.54, 14.4], [-1.92, 3.33, 15.19], [-1.92, 3.33, 17.54], [-0.0, 4.43, 18.32], [-0.0, 4.43, 20.67], [-1.92, 5.54, 21.46], [-1.92, 5.54, 23.81], [-1.92, 3.33, 24.59], [5.67, 3.33, 26.94], [-0.01, 4.43, 27.34], [-0.01, 4.44, 29.58], [-1.88, 5.08, 30.65], [-1.91, 3.33, 6.68], [3.85, 0.0, 8.17], [5.77, 1.11, 8.93], [5.77, 1.11, 11.28], [3.85, 2.22, 12.06], [3.84, 2.22, 14.4], [3.84, 0.0, 15.19], [3.84, 0.0, 17.54], [5.76, 1.11, 18.32], [5.76, 1.11, 20.67], [3.84, 2.22, 21.46], [3.84, 2.22, 23.81], [3.84, 0.0, 24.59], [3.88, 0.07, 26.94], [5.82, 1.15, 27.81], [5.91, 1.3, 30.24], [3.83, 2.21, 30.52], [3.85, 0.01, 6.68], [1.93, 3.33, 8.17], [3.85, 4.44, 8.93], [3.85, 4.44, 11.28], [1.93, 5.55, 12.06], [1.92, 5.54, 14.4], [1.92, 3.33, 15.19], [1.92, 3.33, 17.54], [3.84, 4.43, 18.32], [3.84, 4.43, 20.67], [1.92, 5.54, 21.46], [1.92, 5.54, 23.81], [1.92, 3.33, 24.59], [1.95, 3.25, 26.94], [3.76, 4.46, 27.81], [3.6, 4.48, 30.24], [1.48, 5.75, 30.66], [1.93, 3.33, 6.68], [1.64, 4.13, 45.16], [0.55, 2.86, 45.16], [-0.0, 4.45, 43.53], [0.54, 2.86, 41.92], [-0.0, 4.44, 41.28], [0.54, 2.86, 39.71], [1.64, 4.13, 38.05], [-0.0, 4.44, 38.05], [0.54, 2.86, 36.39], [-0.0, 4.44, 34.79], [0.53, 2.86, 34.15], [-0.01, 4.44, 32.55], [-0.55, 6.03, 45.16], [-1.65, 4.76, 45.16], [-2.2, 6.35, 43.53], [-1.65, 4.76, 41.92], [-2.2, 6.34, 41.28], [-1.65, 4.76, 39.71], [-0.55, 6.03, 38.05], [-2.2, 6.34, 38.05], [-1.65, 4.76, 36.39], [-2.19, 6.34, 34.85], [-1.64, 4.77, 34.15], [-2.22, 6.43, 32.67], [-1.1, 3.18, 45.16], [5.48, 1.91, 45.16], [4.94, 3.5, 43.53], [5.48, 1.91, 41.92], [4.93, 3.49, 41.28], [5.48, 1.91, 39.71], [-1.1, 3.18, 38.05], [4.93, 3.49, 38.05], [5.48, 1.91, 36.41], [4.93, 3.5, 34.82], [5.47, 1.92, 34.18], [4.9, 3.52, 32.6], [1.09, 1.28, 45.16], [-0.0, 0.01, 45.16], [-0.55, 1.59, 43.53], [-0.0, 0.01, 41.92], [-0.55, 1.59, 41.28], [-0.0, 0.01, 39.71], [1.09, 1.28, 38.05], [-0.55, 1.59, 38.05], [-0.0, 0.01, 36.43], [-0.56, 1.6, 34.85], [7.68, 0.01, 34.24], [-0.61, 1.53, 32.67], [4.39, 5.08, 45.16], [3.29, 3.81, 45.16], [2.74, 5.4, 43.53], [3.29, 3.81, 41.92], [2.74, 5.39, 41.28], [3.29, 3.81, 39.71], [4.39, 5.08, 38.05], [2.74, 5.39, 38.05], [3.29, 3.8, 36.41], [2.73, 5.38, 34.85], [3.28, 3.79, 34.18], [2.83, 5.37, 32.67], [3.84, 2.23, 45.16], [2.74, 0.96, 45.16], [2.19, 2.54, 43.53], [2.74, 0.96, 41.92], [2.19, 2.54, 41.28], [2.74, 0.96, 39.71], [3.84, 2.23, 38.05], [2.19, 2.54, 38.05], [2.74, 0.96, 36.41], [2.18, 2.54, 34.82], [2.76, 0.96, 34.18], [2.18, 2.5, 32.6], [6.03, 0.33, 45.16], [1.09, 5.71, 45.16], [4.39, 0.64, 43.53], [1.09, 5.71, 41.92], [4.39, 0.64, 41.28], [1.09, 5.71, 39.71], [6.03, 0.33, 38.05], [4.39, 0.64, 38.05], [1.09, 5.71, 36.39], [4.39, 0.64, 34.82], [1.1, 5.7, 34.15], [4.43, 0.66, 32.6]], "relaxed_positions_A": [[0.01, 0.0, 8.17], [1.93, 1.11, 8.93], [1.93, 1.11, 11.28], [0.01, 2.22, 12.06], [0.0, 2.22, 14.4], [0.0, 0.0, 15.19], [0.0, 0.0, 17.54], [1.92, 1.11, 18.32], [1.92, 1.11, 20.67], [0.0, 2.22, 21.46], [0.0, 2.22, 23.81], [0.0, 0.0, 24.59], [3.84, 6.65, 26.97], [1.91, 1.05, 27.84], [1.95, 0.93, 30.27], [0.33, 2.53, 30.66], [0.01, 0.01, 6.68], [-1.91, 3.33, 8.17], [0.01, 4.44, 8.93], [0.01, 4.44, 11.28], [-1.91, 5.55, 12.06], [-1.92, 5.54, 14.4], [-1.92, 3.33, 15.19], [-1.92, 3.33, 17.54], [0.0, 4.43, 18.32], [0.0, 4.43, 20.67], [-1.92, 5.54, 21.46], [-1.92, 5.54, 23.81], [-1.92, 3.33, 24.59], [5.67, 3.31, 26.95], [-0.0, 4.44, 27.28], [-0.0, 4.44, 29.52], [-1.82, 5.1, 30.67], [-1.91, 3.33, 6.68], [3.85, 0.0, 8.17], [5.77, 1.11, 8.93], [5.77, 1.11, 11.28], [3.85, 2.22, 12.06], [3.84, 2.22, 14.4], [3.84, 0.0, 15.19], [3.84, 0.0, 17.54], [5.76, 1.11, 18.32], [5.76, 1.11, 20.67], [3.84, 2.22, 21.46], [3.84, 2.22, 23.81], [3.84, 0.0, 24.59], [3.87, 0.08, 26.95], [5.82, 1.14, 27.84], [5.9, 1.24, 30.27], [3.84, 2.22, 30.55], [3.85, 0.01, 6.68], [1.93, 3.33, 8.17], [3.85, 4.44, 8.93], [3.85, 4.44, 11.28], [1.93, 5.55, 12.06], [1.92, 5.54, 14.4], [1.92, 3.33, 15.19], [1.92, 3.33, 17.54], [3.84, 4.43, 18.32], [3.84, 4.43, 20.67], [1.92, 5.54, 21.46], [1.92, 5.54, 23.81], [1.92, 3.33, 24.59], [1.97, 3.26, 26.95], [3.79, 4.47, 27.85], [3.66, 4.5, 30.28], [1.48, 5.69, 30.67], [1.93, 3.33, 6.68], [1.64, 4.13, 45.21], [0.55, 2.86, 45.21], [-0.0, 4.44, 43.58], [0.54, 2.86, 41.97], [-0.0, 4.44, 41.33], [0.54, 2.86, 39.76], [1.64, 4.13, 38.1], [-0.0, 4.44, 38.1], [0.54, 2.87, 36.43], [-0.01, 4.44, 34.79], [0.53, 2.86, 34.19], [-0.01, 4.44, 32.58], [-0.55, 6.03, 45.21], [-1.65, 4.76, 45.21], [-2.2, 6.35, 43.58], [-1.65, 4.76, 41.97], [-2.2, 6.34, 41.33], [-1.65, 4.76, 39.76], [-0.55, 6.03, 38.1], [-2.2, 6.34, 38.1], [-1.64, 4.76, 36.43], [-2.19, 6.35, 34.86], [-1.64, 4.78, 34.19], [-2.22, 6.42, 32.71], [-1.1, 3.18, 45.21], [5.48, 1.91, 45.21], [4.94, 3.49, 43.58], [5.48, 1.91, 41.97], [4.93, 3.49, 41.33], [5.48, 1.91, 39.76], [-1.1, 3.18, 38.1], [4.93, 3.49, 38.1], [5.48, 1.91, 36.45], [4.93, 3.51, 34.83], [5.47, 1.93, 34.2], [4.89, 3.55, 32.64], [1.09, 1.28, 45.21], [-0.0, 0.01, 45.21], [-0.55, 1.59, 43.58], [-0.0, 0.01, 41.97], [-0.55, 1.59, 41.33], [-0.0, 0.01, 39.76], [1.09, 1.28, 38.1], [-0.55, 1.59, 38.1], [-0.0, 0.01, 36.48], [-0.56, 1.6, 34.86], [7.68, 0.01, 34.26], [-0.62, 1.54, 32.72], [4.39, 5.08, 45.21], [3.29, 3.81, 45.21], [2.74, 5.4, 43.58], [3.29, 3.81, 41.97], [2.74, 5.39, 41.33], [3.29, 3.81, 39.76], [4.38, 5.08, 38.1], [2.74, 5.39, 38.1], [3.28, 3.8, 36.45], [2.74, 5.38, 34.86], [3.28, 3.79, 34.2], [2.82, 5.37, 32.71], [3.84, 2.23, 45.21], [2.74, 0.96, 45.21], [2.19, 2.54, 43.58], [2.74, 0.96, 41.97], [2.19, 2.54, 41.33], [2.74, 0.96, 39.76], [3.84, 2.23, 38.1], [2.19, 2.54, 38.1], [2.74, 0.96, 36.45], [2.18, 2.54, 34.83], [2.76, 0.96, 34.2], [2.16, 2.48, 32.64], [6.03, 0.33, 45.21], [1.09, 5.71, 45.21], [4.39, 0.64, 43.58], [1.09, 5.71, 41.97], [4.39, 0.64, 41.33], [1.09, 5.71, 39.76], [6.03, 0.33, 38.1], [4.38, 0.64, 38.1], [1.09, 5.71, 36.43], [4.39, 0.63, 34.83], [1.1, 5.7, 34.19], [4.45, 0.65, 32.64]], "largest_force_eV_per_A": 0.029}, "notes_on_the_results": {"warnings": ["Alone, the slab of Si has states deep in its gap, as a face that isn't fully reconstructed does. Its bare levels, the dipole and the work may therefore be far from a real surface's, and so may the line-up where the crystals hardly bond."]}, "run_times": ["structure search with the learned potential PET-MAD and D3 (152 atoms): 209 s on 16 vCPUs (Intel Xeon).", "r²SCAN+rVV10 potentials and edges of a bulk crystal in our DFT code (2 atoms): 5 s on 16 vCPUs (Intel Xeon).", "HSE06 band edges of a bulk crystal in our DFT code (2 atoms): 6 s on 16 vCPUs (Intel Xeon).", "r²SCAN+rVV10 relaxation of a slab in our DFT code, 3 runs (68 to 152 atoms): 72 to 587 s each on 16 vCPUs (AMD EPYC).", "r²SCAN+rVV10 single point of a slab in our DFT code, 3 runs (68 to 152 atoms): 49 to 351 s each on 16 vCPUs (AMD EPYC)."]}